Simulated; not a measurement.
{"material": "amorphous As₃₅Si₉Te₄₃.₇S₁₂.₃", "family": "chalcogenide glasses", "design": {"Ge": 0, "As": 35, "Sb": 0, "Si": 9, "Ga": 0, "chalcogens": {"Te": 78, "S": 22}}, "nominal_atomic_percent": {"As": 35, "Si": 9, "Te": 43.68, "S": 12.32}, "method": "One small cell of this glass, which a learned potential quenched from the melt. r²SCAN-D3 in the DFT code relaxed the atoms without spin, in a cell whose volume the potential had set, and HSE06 was run on the result. A gap lies between a cell's highest filled and lowest empty levels at Γ. The gap without tail states leaves about four orbitals per hundred atoms out of each band. The formation energy is from the elements' crystals, with no correction. The quench is many orders of magnitude faster than any real melt's, and the glass has no hydrogen or pores, so a deposited film may be denser or lighter. This composition may crystallise or unmix when it is really melted. In tests r²SCAN-D3 lowered the potential's resting cells by 20 to 75 meV/atom, so the potential's structures are approximate.", "check_against_measurements": "None of these values has been checked against measurements.", "atoms_in_the_cell": {"As": 28, "S": 10, "Si": 7, "Te": 35}, "shows_crystalline_order": false, "formation_energy_ev_per_atom": 0.004, "r2scan_gap_ev": 0.392, "r2scan_gap_without_tail_states_ev": 1.084, "hse06_gap_ev": 0.677, "hse06_gap_without_tail_states_ev": 1.461, "relaxation": {"converged": true, "steps": 18, "energy_change_ev": -2.756, "largest_force_left_ev_per_angstrom": 0.066}, "structure_from_the_learned_potential": {"cubic_cell_side_angstrom": 13.686, "positions_angstrom": {"As": [[1.714, 5.843, 2.912], [8.528, 1.162, 12.641], [7.376, 3.046, 5.19], [11.653, 0.255, 6.929], [6.003, 1.236, 8.108], [7.485, 11.389, 11.457], [6.136, 4.787, 6.414], [4.492, 5.998, 13.218], [10.022, 11.678, 4.085], [1.512, 7.514, 4.756], [4.082, 2.075, 13.402], [13.507, 12.882, 10.135], [0.079, 13.499, 0.053], [11.567, 13.574, 4.488], [4.942, 5.754, 9.58], [11.564, 11.597, 7.712], [8.02, 13.662, 10.484], [0.117, 12.467, 4.671], [9.811, 10.612, 6.273], [8.236, 1.665, 7.072], [1.004, 1.325, 10.68], [2.884, 0.65, 9.248], [11.518, 6.512, 9.533], [0.444, 0.461, 6.518], [10.997, 3.765, 6.546], [9.401, 4.407, 4.697], [1.492, 12.585, 8.157], [2.394, 10.077, 2.837]], "S": [[7.779, 4.888, 11.653], [7.946, 5.575, 1.48], [5.754, 0.205, 4.344], [9.964, 7.158, 13.164], [10.269, 13.526, 10.132], [5.257, 2.56, 11.494], [12.064, 1.165, 12.973], [3.415, 2.121, 6.046], [4.385, 7.865, 7.094], [3.492, 4.141, 8.859]], "Si": [[4.716, 3.15, 7.413], [10.0, 6.223, 1.411], [4.773, 0.418, 6.166], [10.517, 13.573, 12.271], [5.648, 4.656, 11.603], [7.954, 6.4, 13.169], [3.902, 7.502, 5.126]], "Te": [[9.067, 9.802, 10.068], [7.134, 0.135, 0.89], [7.02, 8.853, 8.436], [9.248, 3.633, 8.5], [1.364, 11.215, 11.416], [6.04, 2.637, 1.386], [10.636, 11.165, 13.067], [12.482, 11.614, 1.401], [8.185, 8.167, 4.369], [0.404, 3.994, 4.312], [3.679, 11.849, 6.456], [3.674, 12.916, 11.369], [10.076, 2.556, 2.957], [13.297, 10.373, 6.162], [13.252, 4.93, 10.705], [10.723, 7.809, 3.236], [3.198, 12.137, 1.347], [4.814, 9.256, 3.527], [7.921, 12.355, 5.537], [3.221, 7.13, 11.039], [13.654, 7.023, 1.287], [2.862, 0.632, 2.997], [4.761, 5.276, 4.226], [2.422, 4.095, 13.574], [8.753, 7.098, 6.87], [1.155, 5.586, 6.56], [1.69, 8.23, 8.681], [11.672, 4.319, 1.494], [0.444, 1.602, 2.021], [5.376, 11.04, 9.895], [6.266, 8.185, 12.879], [11.886, 6.329, 6.864], [13.443, 2.841, 8.929], [13.01, 8.681, 10.052], [2.066, 8.722, 0.584]]}}, "structure_relaxed_by_dft": {"cubic_cell_side_angstrom": 13.686, "positions_angstrom": {"As": [[1.621, 5.819, 3.022], [8.685, 0.965, 12.944], [7.548, 3.191, 4.649], [11.259, 0.254, 7.168], [6.103, 1.436, 7.82], [6.464, 11.652, 11.707], [6.232, 4.906, 5.869], [4.449, 5.802, 13.209], [9.69, 11.482, 4.462], [1.439, 7.665, 4.725], [4.251, 1.916, 13.52], [13.537, 12.869, 10.115], [0.122, 13.195, 0.422], [10.982, 13.553, 4.77], [5.153, 5.706, 9.5], [11.6, 11.605, 7.912], [7.833, 13.584, 10.845], [13.349, 12.885, 4.617], [9.973, 10.316, 6.618], [8.212, 1.808, 6.573], [0.877, 1.341, 10.953], [2.671, 1.151, 9.244], [11.611, 6.63, 9.41], [13.547, 0.972, 6.436], [11.226, 3.937, 6.284], [9.677, 4.431, 4.378], [1.285, 13.266, 7.917], [2.269, 10.266, 2.691]], "S": [[7.803, 4.839, 11.701], [8.22, 5.551, 1.512], [5.744, 13.556, 4.348], [10.086, 7.049, 12.932], [9.94, 12.728, 10.567], [5.181, 2.493, 11.464], [12.065, 0.69, 13.1], [3.434, 2.25, 5.781], [4.523, 7.799, 6.96], [3.688, 4.234, 8.535]], "Si": [[4.855, 3.292, 7.013], [10.233, 6.189, 1.238], [4.767, 0.533, 6.024], [10.434, 13.087, 12.655], [5.649, 4.566, 11.573], [8.089, 6.31, 13.2], [3.825, 7.695, 4.989]], "Te": [[8.244, 9.659, 11.585], [7.32, 0.199, 1.305], [7.472, 8.837, 9.101], [9.25, 3.673, 8.143], [1.467, 11.221, 11.193], [6.117, 2.637, 1.492], [10.927, 10.762, 13.479], [12.503, 11.474, 1.956], [8.474, 8.247, 4.163], [0.176, 4.166, 4.381], [3.234, 12.187, 6.494], [3.66, 13.05, 10.879], [10.717, 2.516, 2.786], [13.442, 10.785, 6.288], [13.627, 5.174, 10.117], [10.968, 7.844, 3.014], [3.242, 12.124, 1.124], [4.608, 9.789, 3.797], [7.851, 11.772, 6.309], [3.364, 6.946, 10.949], [0.117, 6.874, 1.039], [3.07, 0.539, 2.834], [4.67, 5.551, 3.868], [2.659, 3.952, 0.147], [8.706, 6.598, 6.437], [1.173, 5.976, 6.715], [2.19, 8.236, 8.219], [11.754, 4.252, 0.838], [0.428, 1.432, 2.2], [5.445, 10.959, 9.385], [6.456, 8.219, 13.303], [11.643, 6.575, 6.654], [12.69, 2.56, 9.604], [13.257, 8.604, 9.795], [2.275, 8.621, 0.633]]}}, "run_times": ["a learned potential's quench at 0.5 K/ps in LAMMPS, 4 melts to a run, 4 runs (399 to 401 atoms): 4,586 to 5,233 s each on 4 vCPUs (AMD EPYC, Intel Xeon).", "a learned potential's quench of 6 small cells in LAMMPS (80 atoms): 198 s on 4 vCPUs (AMD EPYC).", "r²SCAN-D3 relaxation, 6 runs (80 to 81 atoms): 194 to 394 s each on 16 vCPUs (Intel Xeon).", "r²SCAN-D3 single point, 6 runs (80 to 81 atoms): 9 to 21 s each on 16 vCPUs (Intel Xeon).", "HSE06 single point, 6 runs (80 to 81 atoms): 37 to 76 s each on 16 vCPUs (Intel Xeon)."]}